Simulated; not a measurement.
{"material": "P-6m2 WC(11-20) on C2/c Nb₂O₅(100)", "family": "metals on semiconductors and insulators", "design": {"substrate": "Nb2O5", "film": "WC", "fit": 1}, "method": "One abrupt interface between two stoichiometric slabs in vacuum, at 0 K, with the film strained to the substrate. Indices are on the axes of each space group's standard setting. Each crystal was relaxed beforehand in r²SCAN+rVV10 in VASP. The learned potential PET-MAD ranked its faces and endings, and with D3 chose the arrangement, and but for magnetic metals and some other magnets set the film's thinning and inner displacements and each slab's far face, which DFT holds as they are. r²SCAN+rVV10 in our DFT code (PAW, 480 eV, dipole correction) relaxed up to 6 Å on each side of the interface, and the same atoms of each slab alone, for up to three pairs of endings. The values are those of the pair with the highest work of separation less the cost of its two cuts, which is the potential's less what the bare slabs gain in DFT. Band edges are those of the unstrained bulk crystals in HSE06, plus any spin–orbit shift from r²SCAN in VASP, lined up by the atoms' potentials in each slab's middle, and followed to the interface along any field there.", "check_against_measurements": {"summary": "The barriers were compared with published measurements on 249 pairs, whatever face was measured and with a pair's two barriers related by its measured gap, and were 0.45 eV off for electrons and 0.53 for holes (root mean square), with the largest misses on wide gaps. Their differences between two substrates under one metal beat predicting none, though for electrons only narrowly without the gaps of over 5 eV, but those between two metals on one substrate didn't: they were 0.44 eV off against 0.38, though 70% of those measured at 0.2 eV or more had the right sign. The works were compared with those of 62 pairs, mostly from liquid drops on ceramics or glass and then raised by 28% (the median by which the solid metals' calculated surface energies exceed their liquids' measured surface tensions), and were 0.76 J/m² too high on average, most of all on nitrides, SiC and diamond, and their differences were worse than predicting none (1.04 against 0.54 J/m²). The dipole is unchecked. Where two metals' barriers were calculated to differ by 0.65 eV or more, the measured difference was typically a third of that, so a ranking of metals is the calculation's, and may not hold in real contacts. The 25 electron barriers that were calculated at 0.6 eV or less, with 1.5 eV or more for holes, were 0.5 eV too low on average. About a fifth of the library was added after this comparison: most of its magnets, ordered alloys and semimetals, every crystal of over 24 atoms, and those with Pr, Nd or a noble gas. Eleven electron barriers with those metals, seven of them Cr's, were then 0.77 eV off, or 0.43 without Cr on BN, which was 2.2 eV too low. Three more were stopped unfinished.", "properties": {"electron barrier": {"bar": "missed, with an error in a change of substrate of 0.63 eV, against a bar of 0.40 and 1.31 for predicting no change", "least_change_taken_as_resolved": "0.65 eV"}, "hole barrier": {"bar": "missed, with an error in a change of substrate of 0.80 eV, against a bar of 0.40 and 1.71 for predicting no change", "least_change_taken_as_resolved": "0.8 eV"}}, "failed": {"a barrier's change between two metals on one substrate": "an error of 0.44 eV, against a bar of 0.40 and 0.38 for predicting no change", "work of separation": "an error in a change of 1.04 J/m², against a bar of 0.45 and 0.54 for predicting no change"}}, "known_limit": "Against measurements of liquid metals on crystals with a gap, this method's works of separation did worse than predicting no change. They are those of ideal, clean faces, and can be many times the measured ones, above all on diamond, SiC and nitrides. Our DFT code often warns that a k-mesh, which is shifted off Γ, lacks the crystal's symmetry. For 107 bulk crystals with that warning, the HSE06 gaps were within 0.1 eV of VASP's. Its effect on the slabs is untested.", "warnings": ["Nothing tests how far the two crystals would react in time, or whether this interface could be grown. Other faces, endings or oxygen contents can give very different values."], "caution": "Some of these results are doubtful; see the notes after them.", "substrate": {"formula": "Nb2O5", "space_group": "C2/c", "lattice_lengths_A": [12.77, 4.868, 5.545], "face": "(100)", "cells_in_the_ending": 1, "outer_planes_before_relaxing": "O₂, Nb₂ at 0.8 Å, O₂ at 1.2 Å, O₂ at 2.5 Å", "on_the_relaxed_bare_face": "each element's outermost atom lies at a depth of 0.0 Å for O and 0.8 Å for Nb", "hse06_gap_eV": 4.11, "r2scan_rvv10_gap_without_spin_orbit_coupling_eV": 3.09, "spin_orbit_coupling_included": true, "bare_ionisation_energy_eV": 8.83, "bare_electron_affinity_eV": 4.72}, "film": {"formula": "WC", "space_group": "P-6m2", "lattice_lengths_A": [2.905, 2.905, 2.833], "face": "(11-20)", "cells_in_the_ending": 1, "outer_planes_before_relaxing": "WC, WC at 1.5 Å, WC at 2.9 Å", "on_the_relaxed_bare_face": "each element's outermost atom lies at a depth of 0.0 Å for W and 0.0 Å for C", "note": "The lattice lengths are the unstrained crystal's, and the bare levels the strained film's.", "bare_work_function_eV": 4.7}, "fit": "2 cells of WC(11-20) on 1 of Nb₂O₅(100), with [1-100] along [010], in 27.0 Å² and 74 atoms; the film is strained by −2.1% and −3.2% in the plane and +1.6% along its normal", "values": {"electron_barrier_eV": 0.28, "hole_barrier_eV": 3.83, "work_of_separation_J_per_m2": 2.33, "shortest_distance_across_A": 2.0, "interface_dipole_eV": -0.3}, "standard_errors": {"electron_barrier_eV": 0.2, "hole_barrier_eV": 0.2, "interface_dipole_eV": 0.2}, "definitions": {"electron_barrier_eV": "The substrate's conduction edge less the Fermi level.", "hole_barrier_eV": "The Fermi level less the substrate's valence edge.", "work_of_separation_J_per_m2": "The energy to part the interface into two relaxed slabs, with the film still strained.", "shortest_distance_across_A": "The shortest distance between an atom of the substrate and one of the film.", "interface_dipole_eV": "How far joining raises the film's levels against the substrate's, from where a common vacuum level puts them.", "standard_errors": "Rough allowances for tied endings, a field in a slab, charge in r²SCAN's bands or a semimetal's gap on the k-mesh. They aren't statistical, and leave out the method's own error."}, "search": ["the learned potential PET-MAD, with D3's dispersion, relaxed 32 placings, and has a work of separation of 2.70 J/m² for this one", "Nb₂O₅ ends, before relaxing and in one cell of its face, in O₂, Nb₂ at 0.8 Å, O₂ at 1.2 Å, O₂ at 2.5 Å", "WC ends, before relaxing and in one cell of its face, in WC, WC at 1.5 Å, WC at 2.9 Å"], "other_endings": [], "bonding": "shortest distance across 2.00 Å (W–O, the film's atom first); contacts within 1.17 times their covalent radii and 0.7 Å of both atoms' shortest: W–O 7.4 per nm² at 2.00–2.02 Å", "structure": {"cell_A": [[4.868, 0.0, 0.0], [0.0, 5.545, 0.0], [0.0, 0.0, 43.2]], "symbols": "O O Nb Nb O O O O O O Nb Nb O O O O Nb Nb O O O O O O Nb Nb O O O O Nb Nb O O O O O O Nb Nb O O W C W C W C W C W C W C W C W C W C W C W C W C W C W C W C W C", "substrate_atoms": 42, "positions_from_the_learned_potential_A": [[0.14, 5.12, 6.75], [4.73, 2.35, 6.74], [1.08, 3.54, 7.54], [3.78, 0.77, 7.54], [2.33, 2.12, 7.53], [2.54, 4.9, 7.53], [4.35, 0.87, 9.33], [0.51, 3.64, 9.34], [2.71, 2.78, 10.67], [2.15, 0.01, 10.67], [3.68, 1.32, 11.07], [1.18, 4.09, 11.07], [4.52, 4.97, 11.88], [0.35, 2.2, 11.88], [2.79, 1.14, 12.97], [2.08, 3.91, 12.97], [3.61, 4.81, 13.79], [1.26, 2.03, 13.79], [4.59, 3.34, 14.17], [0.28, 0.57, 14.17], [1.95, 2.5, 15.51], [2.92, 5.27, 15.51], [0.28, 4.43, 16.85], [4.59, 1.66, 16.85], [1.26, 2.97, 17.23], [3.61, 0.19, 17.23], [2.08, 1.09, 18.04], [2.79, 3.86, 18.04], [0.33, 2.8, 19.17], [4.51, 0.01, 19.16], [1.2, 0.9, 19.86], [3.67, 3.69, 19.96], [2.14, 5.0, 20.36], [2.68, 2.24, 20.38], [4.29, 4.11, 21.79], [0.38, 1.34, 21.62], [2.51, 0.24, 23.27], [2.22, 2.97, 23.26], [3.57, 4.23, 23.51], [1.08, 1.45, 23.29], [4.76, 2.72, 24.31], [0.09, 0.05, 24.35], [1.9, 0.02, 36.46], [0.44, 1.4, 36.39], [4.41, 0.02, 35.08], [2.77, 1.4, 35.07], [1.97, 0.02, 33.58], [0.33, 1.4, 33.58], [4.4, 0.02, 32.11], [2.76, 1.41, 32.11], [1.97, 0.02, 30.62], [0.33, 1.41, 30.63], [4.4, 0.02, 29.16], [2.76, 1.41, 29.14], [1.98, 0.02, 27.65], [0.34, 1.41, 27.67], [4.37, 0.02, 26.24], [2.88, 1.4, 26.36], [1.9, 2.79, 36.46], [0.44, 4.18, 36.39], [4.41, 2.79, 35.08], [2.77, 4.18, 35.07], [1.97, 2.79, 33.58], [0.33, 4.18, 33.58], [4.4, 2.79, 32.11], [2.76, 4.18, 32.11], [1.97, 2.79, 30.62], [0.33, 4.18, 30.63], [4.4, 2.79, 29.16], [2.76, 4.18, 29.13], [1.98, 2.8, 27.65], [0.33, 4.18, 27.65], [4.35, 2.79, 26.24], [2.86, 4.18, 26.26]], "relaxed_positions_A": [[0.14, 5.12, 6.75], [4.73, 2.35, 6.74], [1.08, 3.54, 7.54], [3.78, 0.77, 7.54], [2.33, 2.12, 7.53], [2.54, 4.9, 7.53], [4.35, 0.87, 9.33], [0.51, 3.64, 9.34], [2.71, 2.78, 10.67], [2.15, 0.01, 10.67], [3.68, 1.32, 11.07], [1.18, 4.09, 11.07], [4.52, 4.97, 11.88], [0.35, 2.2, 11.88], [2.79, 1.14, 12.97], [2.08, 3.91, 12.97], [3.61, 4.81, 13.79], [1.26, 2.03, 13.79], [4.59, 3.34, 14.17], [0.28, 0.57, 14.17], [1.95, 2.5, 15.51], [2.92, 5.27, 15.51], [0.28, 4.43, 16.85], [4.59, 1.66, 16.85], [1.26, 2.97, 17.23], [3.61, 0.19, 17.23], [2.08, 1.09, 18.04], [2.79, 3.86, 18.04], [0.34, 2.81, 19.14], [4.52, 0.03, 19.13], [1.2, 0.94, 19.91], [3.7, 3.72, 19.96], [2.18, 5.03, 20.36], [2.68, 2.26, 20.36], [4.38, 4.09, 21.74], [0.42, 1.33, 21.68], [2.53, 0.22, 23.27], [2.29, 2.97, 23.29], [3.64, 4.24, 23.46], [1.11, 1.46, 23.38], [4.79, 2.75, 24.34], [0.09, 0.04, 24.37], [1.85, 0.04, 36.51], [0.39, 1.42, 36.44], [4.36, 0.04, 35.14], [2.72, 1.43, 35.13], [1.92, 0.04, 33.63], [0.28, 1.43, 33.63], [4.35, 0.04, 32.17], [2.71, 1.43, 32.17], [1.92, 0.04, 30.68], [0.29, 1.43, 30.7], [4.35, 0.04, 29.23], [2.72, 1.43, 29.21], [1.93, 0.04, 27.72], [0.27, 1.43, 27.74], [4.34, 0.04, 26.29], [2.82, 1.43, 26.37], [1.85, 2.81, 36.51], [0.39, 4.2, 36.44], [4.36, 2.81, 35.14], [2.72, 4.2, 35.13], [1.92, 2.81, 33.63], [0.28, 4.2, 33.63], [4.35, 2.81, 32.17], [2.71, 4.2, 32.17], [1.92, 2.81, 30.68], [0.29, 4.2, 30.7], [4.35, 2.81, 29.23], [2.72, 4.2, 29.2], [1.93, 2.81, 27.72], [0.27, 4.2, 27.73], [4.33, 2.81, 26.29], [2.83, 4.21, 26.34]], "largest_force_eV_per_A": 0.075}, "notes_on_the_results": {"warnings": ["Alone, the slab of Nb₂O₅ has states deep in its gap, as a face that isn't fully reconstructed does. Its bare levels, the dipole and the work may therefore be far from a real surface's, and so may the line-up where the crystals hardly bond.", "The Fermi level has reached r²SCAN's own conduction band, whose carriers hold it back, so the barriers are less sure. The edges are read just behind the relaxed atoms."]}, "run_times": ["structure search with the learned potential PET-MAD and D3 (74 atoms): 135 s on 16 vCPUs (AMD EPYC).", "r²SCAN+rVV10 potentials and edges of a bulk crystal in our DFT code (14 atoms): 8 s on 16 vCPUs (Intel Xeon).", "HSE06 band edges of a bulk crystal in our DFT code (14 atoms): 19 s on 16 vCPUs (Intel Xeon).", "r²SCAN+rVV10 relaxation of a slab in our DFT code, 3 runs (32 to 74 atoms): 84 to 266 s each on 16 vCPUs (Intel Xeon).", "r²SCAN+rVV10 single point of a slab in our DFT code, 3 runs (32 to 74 atoms): 28 to 225 s each on 16 vCPUs (Intel Xeon)."]}